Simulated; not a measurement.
{"reaction": "Co(tmeda)Cl2 + (CH3)2NNH2 → Co(CH3N(CH3)NH)(tmeda)Cl + HCl", "what": "Protolysis in the gas: the CH3N(CH3)NH of (CH3)2NNH2 takes the place of Cl on Co, and that leaves with its H.", "abbreviations": {"tmeda": "tetramethylethylenediamine, C6H16N2"}, "about": "One reaction of two uncharged molecules in the gas. The first is a precursor for atomic layer or chemical vapour deposition, a fragment of one or the product of its earlier exchanges, and the other a co-reactant, etchant, by-product or radical that it may meet. Such reactions run where doses overlap, and are only analogues of those on a surface. The reaction was listed by rule, so the same pair may react faster in another way, and its molecules may never have been made. Each is taken as a monomer, though some, such as BH3 and many of Al's, dimerise. Formulas show which atoms are joined, and no multiple bonds.", "method": {"program": "PySCF 2.15.1, in Gaussian basis sets with density fitting. Elements beyond Kr have scalar-relativistic core potentials, and lighter ones no relativity.", "search": "The learned potential OrbMol-v2 searched each molecule's shapes, conformers and spins. It sought the path from random guesses with the bonds half made, and by drawing the free molecules together, and followed each saddle down on both sides. Isomers of one complex are taken to interconvert freely.", "structures": "The lowest few forms of each molecule and the lowest path's saddles were relaxed in ωB97X-D3(BJ), in def2-TZVP with def2-SVP on C and H. So were that path's intermediates, and the reactants' complex and the deepest one where the potential binds them by over 34 kJ/mol, in one whole spin. That functional also gave the harmonic vibrations (by finite differences), the dipoles, the Mayer bond orders and the Hirshfeld charges, whose free atoms are spherical, spin-restricted Hartree–Fock ones.", "energies": "Single points on those structures in def2-TZVPD, with no counterpoise correction. ωB97M-V is the main method, and each molecule has the spin that is lowest in it. Open shells are unrestricted, and so is a singlet saddle, pair's complex or molecule with a partly filled d shell, where ωB97X-D3(BJ) finds that lower. Those states were tested for stability only in that functional, from which the others start. The d⁰ molecules of Cr, Ru and Os were tested too, unless a doubt says otherwise, but are taken as open shells only where all four functionals prefer that by 8 kJ/mol or more, since exact exchange favours it. Other singlet molecules are restricted and untested. r²SCAN has no exact exchange, and usually puts barriers too low. Spin–orbit coupling is left out, but for the levels of free O, OH and halogen atoms, which are from separate first-order PBE0 runs in our DFT code.", "thermal_terms": "Ideal gases at 1 bar, of rigid rotors with unscaled harmonic vibrations, each in one conformer. The entropy of modes under about 100 cm⁻¹ is damped by Grimme's formula. All the methods share these terms.", "rates": "Transition-state theory from the free reactants over each saddle, with Eckart's tunnelling. That is in series with their meeting, as hard spheres 5 Å across, and with the products' parting, by detailed balance with such a meeting (or for a single product, with its falling apart at kT/h). They're forward rates, in the limit of high pressure, with any complex in a steady state. An error of 10 kJ/mol changes one eightfold at 300 °C. The shared entropies' error can be tenfold too, and isn't in the spread."}, "known_errors": ["Against measurements on small molecules, ωB97M-V missed three of our five marks. Its reaction enthalpies are off by 7 kJ/mol on average (8%) in 27 cases with no transition metal, which passed, and by 20 (24%) in 14 with one, which missed. Its 16 rates of abstraction are off threefold on average, which passed. Its 12 other rates are off twentyfold, and their changes between like cases by 106%, which missed. The worst are its only two of transition metals: Ti(NMe2)4 with NH3 is ten million times too slow, for no known reason, and Fe(CO)4 with H2, which changes spin, 20,000 times too fast. Its 20 activation energies are off by 7 kJ/mol (42%), which missed. In that order CCSD(T), which lacks that Ti case, is off by 6%, 16%, elevenfold, eightfold and 21%. Four more cases have no calculated rate. Nearly all the rates are of silanes and germanes, and none is of Mo, W, Ru, Rh or Ir, nor of an exchange between centres, a silylation, an addition to an oxo or a transfer of O.", "In 47 random cases with a rate, most of them small, a separate search from other random starts gave one over ten times higher in 1 (2%), by 300,000 times, and over ten times lower in 2.", "DFT refines only the potential's lowest saddle for a stage, unless that fails. "], "molecules": {"Co(tmeda)Cl2": {"spin": "quartet", "reacting_bonds": ["Co–Cl 2.21 Å, order 0.85"], "charges_e": ["Co +0.26"], "dipole_D": 8.75, "symmetry_number": 2}, "(CH3)2NNH2": {"spin": "singlet", "reacting_bonds": ["H–N 1.01 Å, order 0.99"], "dipole_D": 1.7, "symmetry_number": 1}, "Co(CH3N(CH3)NH)(tmeda)Cl": {"spin": "quartet", "other_spins_over_it_kJ_mol": {"doublet": {"ωB97M-V": 37.0, "PW6B95-D3(BJ)": 33.9, "PBE0-D3(BJ)": 50.1, "r²SCAN-D4": 22.6}}, "reacting_bonds": ["Co–N 1.87 Å, order 0.84; summed over that group's 2 donor atoms, 0.86"], "charges_e": ["Co +0.25"], "dipole_D": 6.59, "symmetry_number": 1}, "HCl": {"spin": "singlet", "reacting_bonds": ["H–Cl 1.28 Å, order 0.99"], "dipole_D": 1.26, "symmetry_number": 1}}, "reaction_enthalpy_at_298_K_kJ_mol": {"ωB97M-V": 114.0, "PW6B95-D3(BJ)": 116.4, "PBE0-D3(BJ)": 115.4, "r²SCAN-D4": 102.4, "range": "14.0 kJ/mol, 12% of their mean size", "signs": "agree"}, "of_which_zero_point_kJ_mol": -15.7, "reaction_entropy_at_298_K_J_mol_K": -34.5, "ωB97M-V_reaction_free_energy_at_1_bar_kJ_mol": {"100 °C": 127.5, "200 °C": 131.6, "300 °C": 135.6, "400 °C": 139.6}, "paths": [{"whole_spin": "quartet", "tries": 80, "path": "The lowest found. A lower one may exist.", "stages": [{"no_barrier": "On the potential the free products can fall together into the reactants' complex with no barrier. ωB97X-D3(BJ) single points at 20 places on that approach, from +7 to -195 kJ/mol over those molecules in their lowest spins, show none over 4 kJ/mol, though one between two of them wouldn't show, and that functional and basis tend to bind more than ωB97M-V does."}], "lowest_complexes_found": [{"what": "the reactants' complex", "enthalpy_over_the_free_reactants_at_298_K_kJ_mol": {"ωB97M-V": -72.0, "PW6B95-D3(BJ)": -65.9, "PBE0-D3(BJ)": -62.0, "r²SCAN-D4": -60.6, "range": "11.4 kJ/mol, 18% of their mean size", "signs": "agree"}, "entropy_at_298_K_J_mol_K": -196.6, "parting": ["Co–Cl 2.30 Å, order 0.71", "H–N 1.02 Å, order 0.97"], "forming": ["Co–N 2.27 Å, order 0.30", "H–Cl 2.33 Å, order 0.09"], "charge_on_the_first_reactants_atoms_e": -0.11, "spin_on_them": 2.94}]}], "rates": {"no_saddle": "The methods enter only by the reaction's free energy, so their agreement says nothing of the rate's error.", "°C": [100, 200, 300, 400], "log10_rate_constant_cm3_per_molecule_and_s": {"ωB97M-V": [-27.3, -23.9, -21.7, -20.1], "PW6B95-D3(BJ)": [-27.6, -24.1, -21.9, -20.3], "PBE0-D3(BJ)": [-27.4, -24.0, -21.8, -20.2], "r²SCAN-D4": [-25.6, -22.6, -20.6, -19.2], "range": [2.0, 1.5, 1.3, 1.1]}, "ωB97M-V_log10_chance_per_collision": [-17.8, -14.4, -12.3, -10.7], "ωB97M-V_limited_at_300_°C_by": "the products' parting, so this is only a ceiling, and the need to line up can make the real rate far lower"}, "run_times": ["search over shapes, conformers and spins, with the learned potential OrbMol-v2, 2 runs (27 to 37 atoms): 89 to 461 s each on 16 vCPUs (AMD EPYC).", "ωB97X-D3(BJ) relaxations and vibrations, and single points in four functionals, in PySCF (27 atoms): 9,839 s on 16 vCPUs (AMD EPYC).", "search over shapes, conformers and spins, with the learned potential OrbMol-v2, 2 runs (2 to 12 atoms): 10 to 20 s each on 4 vCPUs (AMD EPYC, Intel Xeon).", "ωB97X-D3(BJ) relaxations and vibrations, and single points in four functionals, in PySCF, 2 runs (2 to 12 atoms): 8 to 291 s each on 4 vCPUs (AMD EPYC).", "ωB97X-D3(BJ) relaxations and vibrations, and single points in four functionals, in PySCF (37 atoms): 25,455 s on 32 vCPUs (AMD EPYC).", "search for a reaction's path, with the learned potential OrbMol-v2 (39 atoms): 1,606 s on 16 vCPUs (Intel Xeon).", "ωB97X-D3(BJ) single points along a path, in PySCF (39 atoms): 7,970 s on 32 vCPUs (AMD EPYC).", "ωB97X-D3(BJ) relaxation of a complex, its vibrations, and single points in four functionals, in PySCF (39 atoms): 12,145 s on 32 vCPUs (AMD EPYC)."]}